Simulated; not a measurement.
{"property": "nucleation of a metal on a surface: a small cluster, flat against heaped", "metal": "Rh", "atoms": 3, "substrate": "bare β-Si₃N₄(0001)", "series": ["Rh clusters on bare β-Si₃N₄(0001), by the number of atoms", "Clusters of 3 atoms on bare β-Si₃N₄(0001), by the metal", "Clusters of 3 Rh atoms, by the substrate"], "slab": "The slab was cut from the bulk crystal, with five atomic planes. Its lowest layers are held at the bulk's places, and their cut bonds are capped with H. Its top was annealed with the learned potential PET-MAD-S 1.6, and r²SCAN+rVV10 then chose among several forms. Its cell has 123 atoms. This is the cleaved face, whose threefold Si and twofold N atoms have states in the gap. The crystal's own narrow channels run straight through the slab, to its held back. So a structure in which the slab's atoms have moved far can count some of that gain as binding.", "method": "Plane-wave PAW DFT, with a dipole correction, a 2×2 k-mesh and 0.03 eV of Gaussian smearing, from which the energies are extrapolated to none. r²SCAN+rVV10 (cutoff 510 eV) chose the structures. PBEsol (510 eV) and rev-vdW-DF2 (510 eV) relaxed those again wherever they give a value, with no wider search. All are on r²SCAN+rVV10's lattice. In the DFT code each final energy had a search for lower electronic states with collinear spins, which doesn't try every magnetic order. There is no spin–orbit, zero-point or thermal term, and no vibrations were calculated. The free atom is in each method's lowest state, which needn't be the real atom's.", "search": "The learned potentials PET-MAD-S v1.6.0 and PET-OMat-S v1.0.0 (with D3) and a third one relaxed 370 random, grown and altered starts, and any that split or came within 4.3 Å of its periodic image was dropped. r²SCAN+rVV10 at 450 eV on a 1×1 k-mesh shifted off Γ began to relax 15 of their low structures, and went on with 4, of which 3 had the full settings. A potential also chose some of the relaxations' steps, but every structure here ends on DFT's own forces (at most 0.06 eV/Å, or 0.08 in the other relaxed methods).", "definitions": "A cluster is heaped if an atom sits on top of others, or stands over 1.2 Å above one and clearly further from the slab, so an upright one counts. Any other is called flat, and can be tilted, puckered or even three-dimensional. Either may be a saddle. One under which a bond of the slab has parted counts apart, as reacted. Reactions, alloying and defects weren't searched for. But for their difference, the energies are of the lower of flat and heaped, and a positive binding is a gain.", "known_errors": "This method missed our own marks against measurements. In r²SCAN+rVV10, dimers' binding on metals had a median error of 47% (0.09 eV; always guessing the measured median gives 34%), too strong in 6 of 14, with the right sign in 10 of 11 changes over 0.1 eV. Lone atoms' binding, nearly all on metals, had a median error of 26% (0.53 eV; always guessing the measured median gives 15%), too strong in 21 of 26, with the right sign in 48 of 62 changes over 0.1 eV. Whether the flat cluster of six is the lower gave the observed wetting in 50 of 59 pairs, and wrongly said 'wets' in 9 and 'does not wet' in 0, while guessing that metals alone are wetted gets 50. No nitride, silica or passivated face was among these. A search of twice the effort from another seed, on 25 random pairs of this sort, ended over 0.1 eV lower for 8 of 129 structures and as much higher for 1 (by at most 1.2 eV, or 11% of that one's binding against free atoms). It found 6 forms that the first hadn't, and missed 3. With a denser mesh (and a metal one layer thicker) or a wider sheet, the binding per atom of 12 clusters of four against free atoms moved by at most 0.09 eV (2%). Heaped less flat moved by at most 0.11 eV (10% of its mean size), but for one case whose new search missed the lowest heap, by 2.0 eV.", "doubts": ["Some of these results are doubtful; see the notes after them."], "note": "Its heaped form reaches 2.3 Å deeper than the flat one, into the surface or a hollow of it, and so isn't a mound on top.", "energies_eV": {"heaped less flat, for the whole cluster (positive if flat is lower)": {"r²SCAN+rVV10": 1.83, "PBEsol": 1.52, "rev-vdW-DF2": 1.69}, "binding per atom, against lone adatoms": {"r²SCAN+rVV10": 0.26, "PBEsol": 0.14, "rev-vdW-DF2": 0.24}, "binding of the last atom, against a lone adatom": {"r²SCAN+rVV10": 0.53, "PBEsol": 0.16, "rev-vdW-DF2": 0.37}, "energy per atom over the bulk metal": {"r²SCAN+rVV10": 0.48, "PBEsol": 0.66, "rev-vdW-DF2": 0.54}, "binding per atom, against free atoms": {"r²SCAN+rVV10": 5.31, "PBEsol": 6.02, "rev-vdW-DF2": 5.57}}, "agreement_on_the_sign": {"heaped less flat, for the whole cluster (positive if flat is lower)": "all 3 methods agree", "binding per atom, against lone adatoms": "all 3 methods agree"}, "structures_in_r²SCAN+rVV10": {"surface_cell_ang": [[13.16, 0.0], [-6.58, 11.4]], "flat": {"shape": "planar", "raised_atoms": 0, "distances_between_neighbours_ang": [2.66, 2.66, 2.67], "each_atom's_nearest_in_the_slab_ang": ["N 1.98", "N 1.98", "N 1.98"], "heights_over_the_clean_slab's_highest_atom_but_H_ang": [1.16, 1.16, 1.16], "largest_move_of_a_slab_atom_but_H_ang": 0.38, "bader_charge_e": -0.38, "atoms'_Hirshfeld_moments_muB": [0.9, 0.9, 0.9], "moment_of_the_cell_muB": 3.0, "highest_filled_and_lowest_empty_level_on_the_mesh_from_the_vacuum_eV": [-5.15, -4.4], "binding_within_the_cluster_lifted_off_and_frozen_eV": 4.93, "binding_of_that_frozen_cluster_to_the_slab_eV": 10.99, "distance_to_its_periodic_image_ang": 10.7, "atoms_from_its_middle_ang": ["Rh 1.53 0.21 0.00", "Rh -0.58 -1.43 0.00", "Rh -0.94 1.21 0.00"], "nearest_slab_atoms_ang": ["N 2.23 -0.97 -1.42", "N -0.27 2.42 -1.42", "N -1.96 -1.45 -1.42", "Si -2.48 0.18 -1.40", "Si 1.40 2.06 -1.40", "Si 1.09 -2.24 -1.40", "Si -1.52 -2.27 -2.86", "Si -1.21 2.45 -2.86", "Si 2.73 -0.17 -2.86", "N -2.20 1.02 -2.89", "N 0.22 -2.41 -2.89", "N 1.98 1.40 -2.89"]}, "heaped": {"shape": "planar", "raised_atoms": 1, "distances_between_neighbours_ang": [2.47, 2.54, 3.29], "each_atom's_nearest_in_the_slab_ang": ["N 2.16, N 2.16, N 2.29, N 2.29", "N 2.00, Si 2.27", "Si 2.21, N 2.25"], "heights_over_the_clean_slab's_highest_atom_but_H_ang": [-1.17, 1.18, 1.14], "largest_move_of_a_slab_atom_but_H_ang": 0.56, "bader_charge_e": 0.1, "atoms'_Hirshfeld_moments_muB": [0.2, -0.1, -0.1], "moment_of_the_cell_muB": 1.0, "highest_filled_and_lowest_empty_level_on_the_mesh_from_the_vacuum_eV": [-4.85, -3.98], "binding_within_the_cluster_lifted_off_and_frozen_eV": 4.7, "binding_of_that_frozen_cluster_to_the_slab_eV": 9.39, "distance_to_its_periodic_image_ang": 10.9, "atoms_from_its_middle_ang": ["Rh 0.21 -0.77 -1.55", "Rh -1.16 1.08 0.80", "Rh 0.96 -0.32 0.76"], "nearest_slab_atoms_ang": ["N -0.12 2.04 -0.62", "N -1.40 -1.96 -0.74", "N 1.99 -1.66 -0.72", "Si 1.49 1.42 -0.50", "Si -2.19 -0.47 -0.50", "N -1.77 0.24 -2.11", "N 1.98 0.59 -2.06", "N 0.41 -3.35 -2.15", "Si 2.87 -0.96 -2.04", "Si -1.31 -3.03 -2.06", "Si 1.23 -3.19 -0.58", "Si -0.97 1.82 -2.09", "N -1.73 -2.15 -3.54", "N 2.39 -1.77 -3.54", "N 0.00 1.71 -3.56", "Si -2.41 -0.57 -3.54", "Si 1.69 1.46 -3.56", "Si 1.38 -3.19 -3.56", "N -4.08 2.02 -0.62"]}}, "lone_adatom": {"binding_against_the_free_atom_eV": {"r²SCAN+rVV10": 5.04, "PBEsol": 5.88, "rev-vdW-DF2": 5.33}, "in_r²SCAN+rVV10": {"each_atom's_nearest_in_the_slab_ang": ["N 2.05, N 2.31"], "heights_over_the_clean_slab's_highest_atom_but_H_ang": [0.3], "largest_move_of_a_slab_atom_but_H_ang": 0.36, "bader_charge_e": 0.24, "atoms'_Hirshfeld_moments_muB": [0.9], "moment_of_the_cell_muB": 1.0, "highest_filled_and_lowest_empty_level_on_the_mesh_from_the_vacuum_eV": [-5.86, -4.64]}}, "free_atom's_unpaired_electrons": {"r²SCAN+rVV10": 3.0, "PBEsol": 3.0, "rev-vdW-DF2": 3.0, "HSE06+D3(BJ)": 3.0}, "bulk_metal_cohesive_energy_eV": {"r²SCAN+rVV10": 5.79, "PBEsol": 6.67, "rev-vdW-DF2": 6.11}, "clean_slab_in_r²SCAN+rVV10": {"band_edges_from_the_vacuum_on_a_3x3_mesh_through_Gamma_eV": [-6.19, -3.34]}, "other_runs": "Those of the lone adatom, the clean slab and the other references are in this pair's record of two atoms, and each smaller cluster's in its own.", "notes_on_the_results": {"doubts": ["An atom of the heaped cluster lies 1.2 Å below the slab's highest atom but H, and so in the surface or a hollow of it."]}, "run_times": ["relaxations with a learned potential, and not DFT, 4 runs (126 atoms): 1 to 20 s each on one shared H100.", "search for a cluster's structures on the learned potential PET-MAD-S v1.6.0 (126 atoms): 1,115 s on 8 vCPUs (AMD EPYC).", "search for a cluster's structures on the learned potential PET-OMat-S v1.0.0 (126 atoms): 735 s on 8 vCPUs (AMD EPYC).", "r²SCAN+rVV10 points of a first look at a cluster, in the DFT code, 7 runs (126 atoms): 151 to 610 s each on 8 vCPUs (AMD EPYC, Intel Xeon).", "r²SCAN+rVV10 points of a first look at a cluster (first steps chosen on PET-MAD-S v1.6.0, corrected to them), in the DFT code, 4 runs (126 atoms): 225 to 419 s each on 8 vCPUs (AMD EPYC, Intel Xeon).", "r²SCAN+rVV10 points of a first look at a cluster (first steps chosen on PET-OMat-S v1.0.0, corrected to them), in the DFT code, 4 runs (126 atoms): 160 to 341 s each on 8 vCPUs (AMD EPYC, Intel Xeon).", "r²SCAN+rVV10 points that relax a cluster (first steps chosen on PET-MAD-S v1.6.0, corrected to them), in the DFT code, 3 runs (126 atoms): 147 to 611 s each on 8 vCPUs (AMD EPYC, Intel Xeon).", "r²SCAN+rVV10 points that relax a cluster (first steps chosen on PET-OMat-S v1.0.0, corrected to them), in the DFT code (126 atoms): 730 s on 8 vCPUs (Intel Xeon).", "r²SCAN+rVV10 points that relax a cluster, with the search for lower states (first steps chosen on PET-MAD-S v1.6.0, corrected to them), in the DFT code, 3 runs (126 atoms): 416 to 969 s each on 16 vCPUs (AMD EPYC, Intel Xeon).", "PBEsol points that relax a cluster, with the search for lower states (first steps chosen on PET-MAD-S v1.6.0, corrected to them), in the DFT code, 2 runs (126 atoms): 211 to 332 s each on 16 vCPUs (AMD EPYC).", "rev-vdW-DF2 points that relax a cluster, with the search for lower states (first steps chosen on PET-MAD-S v1.6.0, corrected to them), in the DFT code, 2 runs (126 atoms): 390 to 446 s each on 16 vCPUs (AMD EPYC, Intel Xeon).", "r²SCAN+rVV10 single points of a cluster lifted off its slab, with the search for lower states, in the DFT code, 2 runs (3 atoms): 258 to 364 s each on 8 vCPUs (AMD EPYC, Intel Xeon)."]}